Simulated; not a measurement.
{"series": "Solutes at the B step (close-packed, with a triangular microfacet) on Ir(111)", "what_changes": "the guest", "about": "These values are gathered from the members' own records, and the series may have further members that aren't given here. A pair of members is compared in the methods that have both. The methods disagree on it if two put it in opposite orders, each by more than any stated margin, and it's otherwise too close to tell if one is within that margin. Signs are counted likewise. A percentage is null where the mean size is within the margin. Agreement between methods doesn't show that they're right.", "quantities": [{"quantity": "the binding to the step, in eV", "methods_and_checks": ["Single points in VASP on PBEsol's structures, each stretched to the method's own bulk lattice, at 0 K and with no reconstruction. The method missed our check of whether guests gather at steps: r²SCAN+rVV10 matched 27 of 29 observations on our usual k-mesh, but so does always guessing steps. The cell's size is the largest numerical error that we found. In PBEsol tests of guests on Cu, Mo and Ru, terraces about 1.5 times as wide moved the binding by 0.01 to 0.12 eV, which is 5 to 40% of those over 0.1 eV."], "members": [{"member": "Ag", "note": "The single points leave forces of up to 0.46 eV/Å in RPBE, so relaxing further in that method would change the energy more than usual.", "r²SCAN+rVV10": 0.51, "PBEsol": 0.54, "RPBE": 0.3}, {"member": "Al", "r²SCAN+rVV10": 0.49, "PBEsol": 0.5, "RPBE": 0.37}, {"member": "Co", "note": "The single points leave forces of up to 0.40 eV/Å in r²SCAN+rVV10, so relaxing further in that method would change the energy more than usual. ", "r²SCAN+rVV10": 0.43, "PBEsol": 0.34, "RPBE": 0.29}, {"member": "Cu", "r²SCAN+rVV10": 0.49, "PBEsol": 0.51, "RPBE": 0.42}, {"member": "In", "r²SCAN+rVV10": 0.62, "PBEsol": 0.66, "RPBE": 0.56}, {"member": "Mn", "note": "The single points leave forces of up to 0.74 eV/Å in r²SCAN+rVV10 and 0.35 eV/Å in RPBE, so relaxing further in those methods would change the energy more than usual.", "r²SCAN+rVV10": 0.45, "PBEsol": 0.4, "RPBE": 0.33}, {"member": "Mo", "r²SCAN+rVV10": 0.35, "PBEsol": 0.33, "RPBE": 0.35}, {"member": "Ru", "note": "In r²SCAN+rVV10 the guest's moment differs by up to 1.7 μB from that with which its site was relaxed, so the structure may not suit that state. r²SCAN+rVV10 has several electronic states of this guest, and may have a lower one that neither start found.", "r²SCAN+rVV10": 0.11, "PBEsol": 0.13, "RPBE": 0.12}, {"member": "Si", "note": "The guest that began in the foot moved by 1.4 Å, and so has largely left that site.", "r²SCAN+rVV10": 0.74, "PBEsol": 0.82, "RPBE": 0.6}, {"member": "Sn", "r²SCAN+rVV10": 0.78, "PBEsol": 0.82, "RPBE": 0.56}, {"member": "W", "r²SCAN+rVV10": 0.46, "PBEsol": 0.44, "RPBE": 0.47}], "agreement": {"margin": 0.05, "all methods": {"on_each_member's_sign": {"agree": 11, "disagree": 0}, "on_each_pair's_order": {"agree": 35, "disagree": 3, "too_close_to_tell": 17}}, "PBEsol against r²SCAN+rVV10": {"on_each_member's_sign": {"agree": 11, "disagree": 0}, "on_each_pair's_order": {"agree": 42, "disagree": 0, "too_close_to_tell": 13}, "mean_difference": 0.00545, "mean_absolute_difference_as_percent_of_the_mean_size": 7.7, "mean_absolute_difference_in_changes_between_members_as_percent_of_their_mean_size": 26.6}, "RPBE against r²SCAN+rVV10": {"on_each_member's_sign": {"agree": 11, "disagree": 0}, "on_each_pair's_order": {"agree": 35, "disagree": 1, "too_close_to_tell": 19}, "mean_difference": -0.0964, "mean_absolute_difference_as_percent_of_the_mean_size": 20.3, "mean_absolute_difference_in_changes_between_members_as_percent_of_their_mean_size": 47.2}}}, {"quantity": "the energy in the edge, relative to that in the terrace, in eV", "methods_and_checks": ["Single points in VASP on PBEsol's structures, each stretched to the method's own bulk lattice, at 0 K and with no reconstruction. The method missed our check of whether guests gather at steps: r²SCAN+rVV10 matched 27 of 29 observations on our usual k-mesh, but so does always guessing steps. The cell's size is the largest numerical error that we found. In PBEsol tests of guests on Cu, Mo and Ru, terraces about 1.5 times as wide moved the binding by 0.01 to 0.12 eV, which is 5 to 40% of those over 0.1 eV."], "members": [{"member": "Ag", "note": "The single points leave forces of up to 0.46 eV/Å in RPBE, so relaxing further in that method would change the energy more than usual.", "r²SCAN+rVV10": -0.58, "PBEsol": -0.59, "RPBE": -0.55}, {"member": "Al", "r²SCAN+rVV10": -0.49, "PBEsol": -0.5, "RPBE": -0.37}, {"member": "Co", "note": "The single points leave forces of up to 0.40 eV/Å in r²SCAN+rVV10, so relaxing further in that method would change the energy more than usual. ", "r²SCAN+rVV10": -0.43, "PBEsol": -0.34, "RPBE": -0.29}, {"member": "Cu", "r²SCAN+rVV10": -0.49, "PBEsol": -0.51, "RPBE": -0.42}, {"member": "In", "r²SCAN+rVV10": -0.62, "PBEsol": -0.66, "RPBE": -0.56}, {"member": "Mn", "note": "The single points leave forces of up to 0.74 eV/Å in r²SCAN+rVV10 and 0.35 eV/Å in RPBE, so relaxing further in those methods would change the energy more than usual.", "r²SCAN+rVV10": -0.45, "PBEsol": -0.4, "RPBE": -0.33}, {"member": "Mo", "r²SCAN+rVV10": -0.07, "PBEsol": -0.07, "RPBE": -0.03}, {"member": "Ru", "note": "In r²SCAN+rVV10 the guest's moment differs by up to 1.7 μB from that with which its site was relaxed, so the structure may not suit that state. r²SCAN+rVV10 has several electronic states of this guest, and may have a lower one that neither start found.", "r²SCAN+rVV10": -0.08, "PBEsol": -0.05, "RPBE": -0.04}, {"member": "Si", "note": "The guest that began in the foot moved by 1.4 Å, and so has largely left that site.", "r²SCAN+rVV10": -0.88, "PBEsol": -0.86, "RPBE": -0.75}, {"member": "Sn", "r²SCAN+rVV10": -0.84, "PBEsol": -0.87, "RPBE": -0.76}, {"member": "W", "r²SCAN+rVV10": 0.07, "PBEsol": 0.06, "RPBE": 0.1}], "agreement": {"margin": 0.05, "all methods": {"on_each_member's_sign": {"agree": 9, "disagree": 0, "too_close_to_tell": 2}, "on_each_pair's_order": {"agree": 48, "disagree": 0, "too_close_to_tell": 7}}, "PBEsol against r²SCAN+rVV10": {"on_each_member's_sign": {"agree": 10, "disagree": 0, "too_close_to_tell": 1}, "on_each_pair's_order": {"agree": 48, "disagree": 0, "too_close_to_tell": 7}, "mean_difference": 0.00636, "mean_absolute_difference_as_percent_of_the_mean_size": 6.2, "mean_absolute_difference_in_changes_between_members_as_percent_of_their_mean_size": 12.2}, "RPBE against r²SCAN+rVV10": {"on_each_member's_sign": {"agree": 9, "disagree": 0, "too_close_to_tell": 2}, "on_each_pair's_order": {"agree": 48, "disagree": 0, "too_close_to_tell": 7}, "mean_difference": 0.0782, "mean_absolute_difference_as_percent_of_the_mean_size": 17.2, "mean_absolute_difference_in_changes_between_members_as_percent_of_their_mean_size": 14.0}}}, {"quantity": "the energy in the foot, relative to that in the terrace, in eV", "methods_and_checks": ["Single points in VASP on PBEsol's structures, each stretched to the method's own bulk lattice, at 0 K and with no reconstruction. The method missed our check of whether guests gather at steps: r²SCAN+rVV10 matched 27 of 29 observations on our usual k-mesh, but so does always guessing steps. The cell's size is the largest numerical error that we found. In PBEsol tests of guests on Cu, Mo and Ru, terraces about 1.5 times as wide moved the binding by 0.01 to 0.12 eV, which is 5 to 40% of those over 0.1 eV."], "members": [{"member": "Ag", "note": "The single points leave forces of up to 0.46 eV/Å in RPBE, so relaxing further in that method would change the energy more than usual.", "r²SCAN+rVV10": 0.96, "PBEsol": 0.95, "RPBE": 0.95}, {"member": "Al", "r²SCAN+rVV10": 0.42, "PBEsol": 0.47, "RPBE": 0.32}, {"member": "Co", "note": "The single points leave forces of up to 0.40 eV/Å in r²SCAN+rVV10, so relaxing further in that method would change the energy more than usual. ", "r²SCAN+rVV10": 0.2, "PBEsol": 0.17, "RPBE": 0.15}, {"member": "Cu", "r²SCAN+rVV10": 0.42, "PBEsol": 0.47, "RPBE": 0.42}, {"member": "In", "r²SCAN+rVV10": 1.37, "PBEsol": 1.41, "RPBE": 1.3}, {"member": "Mn", "note": "The single points leave forces of up to 0.74 eV/Å in r²SCAN+rVV10 and 0.35 eV/Å in RPBE, so relaxing further in those methods would change the energy more than usual.", "r²SCAN+rVV10": 0.3, "PBEsol": 0.13, "RPBE": 0.17}, {"member": "Mo", "r²SCAN+rVV10": -0.35, "PBEsol": -0.33, "RPBE": -0.35}, {"member": "Ru", "note": "In r²SCAN+rVV10 the guest's moment differs by up to 1.7 μB from that with which its site was relaxed, so the structure may not suit that state. r²SCAN+rVV10 has several electronic states of this guest, and may have a lower one that neither start found.", "r²SCAN+rVV10": -0.11, "PBEsol": -0.13, "RPBE": -0.12}, {"member": "Si", "note": "The guest that began in the foot moved by 1.4 Å, and so has largely left that site.", "r²SCAN+rVV10": 0.01, "PBEsol": 0.21, "RPBE": 0.03}, {"member": "Sn", "r²SCAN+rVV10": 1.3, "PBEsol": 1.34, "RPBE": 1.21}, {"member": "W", "r²SCAN+rVV10": -0.46, "PBEsol": -0.44, "RPBE": -0.47}], "agreement": {"margin": 0.05, "all methods": {"on_each_member's_sign": {"agree": 10, "disagree": 0, "too_close_to_tell": 1}, "on_each_pair's_order": {"agree": 51, "disagree": 1, "too_close_to_tell": 3}}, "PBEsol against r²SCAN+rVV10": {"on_each_member's_sign": {"agree": 10, "disagree": 0, "too_close_to_tell": 1}, "on_each_pair's_order": {"agree": 51, "disagree": 1, "too_close_to_tell": 3}, "mean_difference": 0.0173, "mean_absolute_difference_as_percent_of_the_mean_size": 11.0, "mean_absolute_difference_in_changes_between_members_as_percent_of_their_mean_size": 12.5}, "RPBE against r²SCAN+rVV10": {"on_each_member's_sign": {"agree": 10, "disagree": 0, "too_close_to_tell": 1}, "on_each_pair's_order": {"agree": 53, "disagree": 0, "too_close_to_tell": 2}, "mean_difference": -0.0409, "mean_absolute_difference_as_percent_of_the_mean_size": 8.3, "mean_absolute_difference_in_changes_between_members_as_percent_of_their_mean_size": 7.9}}}, {"quantity": "the energy added against the step, relative to that in the terrace, in eV", "methods_and_checks": ["Single points in VASP on PBEsol's structures, each stretched to the method's own bulk lattice, at 0 K and with no reconstruction. The method missed our check of whether guests gather at steps: r²SCAN+rVV10 matched 27 of 29 observations on our usual k-mesh, but so does always guessing steps. The cell's size is the largest numerical error that we found. In PBEsol tests of guests on Cu, Mo and Ru, terraces about 1.5 times as wide moved the binding by 0.01 to 0.12 eV, which is 5 to 40% of those over 0.1 eV."], "members": [{"member": "Ag", "note": "The single points leave forces of up to 0.46 eV/Å in RPBE, so relaxing further in that method would change the energy more than usual.", "r²SCAN+rVV10": -0.58, "PBEsol": -0.59, "RPBE": -0.63}, {"member": "Al", "r²SCAN+rVV10": 0.0, "PBEsol": -0.06, "RPBE": 0.1}, {"member": "Co", "note": "The single points leave forces of up to 0.40 eV/Å in r²SCAN+rVV10, so relaxing further in that method would change the energy more than usual. ", "r²SCAN+rVV10": -0.08, "PBEsol": 0.12, "RPBE": 0.11}, {"member": "Cu", "r²SCAN+rVV10": -0.32, "PBEsol": -0.37, "RPBE": -0.31}, {"member": "In", "r²SCAN+rVV10": -0.34, "PBEsol": -0.42, "RPBE": -0.36}, {"member": "Mn", "note": "The single points leave forces of up to 0.74 eV/Å in r²SCAN+rVV10 and 0.35 eV/Å in RPBE, so relaxing further in those methods would change the energy more than usual.", "r²SCAN+rVV10": -0.14, "PBEsol": -0.06, "RPBE": -0.04}, {"member": "Mo", "r²SCAN+rVV10": 0.85, "PBEsol": 0.86, "RPBE": 0.85}, {"member": "Ru", "note": "In r²SCAN+rVV10 the guest's moment differs by up to 1.7 μB from that with which its site was relaxed, so the structure may not suit that state. r²SCAN+rVV10 has several electronic states of this guest, and may have a lower one that neither start found.", "r²SCAN+rVV10": 0.54, "PBEsol": 0.8, "RPBE": 0.66}, {"member": "Si", "note": "The guest that began in the foot moved by 1.4 Å, and so has largely left that site.", "r²SCAN+rVV10": -0.78, "PBEsol": -0.75, "RPBE": -0.65}, {"member": "Sn", "r²SCAN+rVV10": -0.75, "PBEsol": -0.79, "RPBE": -0.71}, {"member": "W", "r²SCAN+rVV10": 1.17, "PBEsol": 1.16, "RPBE": 1.15}], "agreement": {"margin": 0.05, "all methods": {"on_each_member's_sign": {"agree": 8, "disagree": 2, "too_close_to_tell": 1}, "on_each_pair's_order": {"agree": 50, "disagree": 1, "too_close_to_tell": 4}}, "PBEsol against r²SCAN+rVV10": {"on_each_member's_sign": {"agree": 9, "disagree": 1, "too_close_to_tell": 1}, "on_each_pair's_order": {"agree": 51, "disagree": 1, "too_close_to_tell": 3}, "mean_difference": 0.03, "mean_absolute_difference_as_percent_of_the_mean_size": 15.0, "mean_absolute_difference_in_changes_between_members_as_percent_of_their_mean_size": 16.1}, "RPBE against r²SCAN+rVV10": {"on_each_member's_sign": {"agree": 8, "disagree": 1, "too_close_to_tell": 2}, "on_each_pair's_order": {"agree": 51, "disagree": 0, "too_close_to_tell": 4}, "mean_difference": 0.0545, "mean_absolute_difference_as_percent_of_the_mean_size": 14.1, "mean_absolute_difference_in_changes_between_members_as_percent_of_their_mean_size": 12.3}}}, {"quantity": "the energy added on the terrace, relative to that in the terrace, in eV", "methods_and_checks": ["Single points in VASP on PBEsol's structures, each stretched to the method's own bulk lattice, at 0 K and with no reconstruction. The method missed our check of whether guests gather at steps: r²SCAN+rVV10 matched 27 of 29 observations on our usual k-mesh, but so does always guessing steps. The cell's size is the largest numerical error that we found. In PBEsol tests of guests on Cu, Mo and Ru, terraces about 1.5 times as wide moved the binding by 0.01 to 0.12 eV, which is 5 to 40% of those over 0.1 eV."], "members": [{"member": "Ag", "note": "The single points leave forces of up to 0.46 eV/Å in RPBE, so relaxing further in that method would change the energy more than usual.", "r²SCAN+rVV10": -0.07, "PBEsol": -0.05, "RPBE": -0.33}, {"member": "Al", "r²SCAN+rVV10": 0.86, "PBEsol": 0.84, "RPBE": 0.84}, {"member": "Co", "note": "The single points leave forces of up to 0.40 eV/Å in r²SCAN+rVV10, so relaxing further in that method would change the energy more than usual. ", "r²SCAN+rVV10": 0.72, "PBEsol": 0.83, "RPBE": 0.66}, {"member": "Cu", "r²SCAN+rVV10": 0.33, "PBEsol": 0.3, "RPBE": 0.16}, {"member": "In", "r²SCAN+rVV10": 0.42, "PBEsol": 0.36, "RPBE": 0.16}, {"member": "Mn", "note": "The single points leave forces of up to 0.74 eV/Å in r²SCAN+rVV10 and 0.35 eV/Å in RPBE, so relaxing further in those methods would change the energy more than usual.", "r²SCAN+rVV10": 0.55, "PBEsol": 0.69, "RPBE": 0.54}, {"member": "Mo", "r²SCAN+rVV10": 1.77, "PBEsol": 1.82, "RPBE": 1.55}, {"member": "Ru", "note": "In r²SCAN+rVV10 the guest's moment differs by up to 1.7 μB from that with which its site was relaxed, so the structure may not suit that state. r²SCAN+rVV10 has several electronic states of this guest, and may have a lower one that neither start found.", "r²SCAN+rVV10": 1.58, "PBEsol": 1.81, "RPBE": 1.43}, {"member": "Si", "note": "The guest that began in the foot moved by 1.4 Å, and so has largely left that site.", "r²SCAN+rVV10": -0.14, "PBEsol": -0.04, "RPBE": -0.15}, {"member": "Sn", "r²SCAN+rVV10": -0.06, "PBEsol": -0.05, "RPBE": -0.2}, {"member": "W", "r²SCAN+rVV10": 2.25, "PBEsol": 2.26, "RPBE": 1.99}], "agreement": {"margin": 0.05, "all methods": {"on_each_member's_sign": {"agree": 8, "disagree": 0, "too_close_to_tell": 3}, "on_each_pair's_order": {"agree": 49, "disagree": 1, "too_close_to_tell": 5}}, "PBEsol against r²SCAN+rVV10": {"on_each_member's_sign": {"agree": 8, "disagree": 0, "too_close_to_tell": 3}, "on_each_pair's_order": {"agree": 50, "disagree": 0, "too_close_to_tell": 5}, "mean_difference": 0.0509, "mean_absolute_difference_as_percent_of_the_mean_size": 8.9, "mean_absolute_difference_in_changes_between_members_as_percent_of_their_mean_size": 10.7}, "RPBE against r²SCAN+rVV10": {"on_each_member's_sign": {"agree": 11, "disagree": 0}, "on_each_pair's_order": {"agree": 51, "disagree": 1, "too_close_to_tell": 3}, "mean_difference": -0.142, "mean_absolute_difference_as_percent_of_the_mean_size": 17.8, "mean_absolute_difference_in_changes_between_members_as_percent_of_their_mean_size": 13.0}}}]}